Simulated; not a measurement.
{"material": "P6₃/mmc BaAgP(0001) on P-3m1 CaMg₂As₂(0001)", "family": "junctions of semiconductors and insulators", "design": {"substrate": "CaMg2As2", "film": "BaAgP", "fit": 1}, "method": "One abrupt interface between two stoichiometric slabs in vacuum, at 0 K, with the film strained to the substrate. Indices are on the axes of each space group's standard setting. Each crystal was relaxed beforehand in r²SCAN+rVV10 in VASP. The learned potential PET-MAD ranked its faces and endings, and with D3 chose the arrangement, and but for magnetic metals and some other magnets set the film's thinning and inner displacements and each slab's far face, which DFT holds as they are. r²SCAN+rVV10 in our DFT code (PAW, 480 eV, dipole correction) relaxed up to 6 Å on each side of the interface, and the same atoms of each slab alone, for up to three pairs of endings. The values are those of the pair with the highest work of separation less the cost of its two cuts, which is the potential's less what the bare slabs gain in DFT. Band edges are those of the unstrained bulk crystals in HSE06, plus any spin–orbit shift from r²SCAN in VASP, lined up by the atoms' potentials in each slab's middle, and followed to the interface along any field there.", "check_against_measurements": {"summary": "The valence offsets were compared with published measurements on 103 pairs, whatever face was measured, and the conduction offsets on 40, many of them derived from measured gaps. They were 0.91 and 0.93 eV off (root mean square). Half of the valence offsets were within 0.38 eV, but 19 missed by over 1 eV, and the worst by 3.9 eV. Sorted afterwards, those with a face that is said to be made neutral by a partly filled plane, or with a warning of a field, did no better than predicting no change, and those with a gap of over 6 eV were about 1.2 eV off. The work and the dipole are unchecked. About a fifth of the library was added after this comparison: most of its magnets, ordered alloys and semimetals, every crystal of over 24 atoms, and those with Pr, Nd or a noble gas.", "properties": {"valence offset": {"bar": "missed, with a mean error in a change of 0.92 eV, against a bar of 0.35 and 1.76 for predicting no change", "least_change_taken_as_resolved": "0.95 eV"}, "conduction offset": {"bar": "missed, with a mean error in a change of 0.70 eV, against a bar of 0.35 and 1.42 for predicting no change", "least_change_taken_as_resolved": "0.95 eV"}}}, "warnings": ["Nothing tests how far the two crystals would react in time, or whether this interface could be grown. Other faces, endings or oxygen contents can give very different values."], "caution": "Some of these results are doubtful; see the notes after them.", "substrate": {"formula": "CaMg2As2", "space_group": "P-3m1", "lattice_lengths_A": [4.335, 4.335, 7.099], "face": "(0001)", "cells_in_the_ending": 1, "outer_planes_before_relaxing": "Mg, As at 0.8 Å, Ca at 2.6 Å", "on_the_relaxed_bare_face": "each element's outermost atom lies at a depth of 0.0 Å for Mg, 0.6 Å for As and 2.5 Å for Ca", "hse06_gap_eV": 1.84, "r2scan_rvv10_gap_without_spin_orbit_coupling_eV": 1.64, "spin_orbit_coupling_included": true, "bare_ionisation_energy_eV": 3.96, "bare_electron_affinity_eV": 2.11}, "film": {"formula": "BaAgP", "space_group": "P6_3/mmc", "lattice_lengths_A": [4.484, 4.484, 8.865], "face": "(0001)", "cells_in_the_ending": 2, "outer_planes_before_relaxing": "Ba, Ag₂P₂ at 2.2 Å", "on_the_relaxed_bare_face": "each element's outermost atom lies at a depth of 0.0 Å for Ba, 1.7 Å for P and 1.7 Å for Ag", "note": "The lattice lengths are the unstrained crystal's, and the bare levels the strained film's.", "hse06_gap_eV": 0.73, "r2scan_rvv10_gap_without_spin_orbit_coupling_eV": 0.39, "spin_orbit_coupling_included": true, "bare_ionisation_energy_eV": 2.03, "bare_electron_affinity_eV": 1.29}, "fit": "2 cells of BaAgP(0001) on 2 of CaMg₂As₂(0001), with [11-20] along [11-20], in 32.6 Å² and 60 atoms; the film is strained by −3.3% and −3.3% in the plane and +3.0% along its normal", "values": {"valence_offset_eV": 1.52, "conduction_offset_eV": 0.41, "work_of_separation_J_per_m2": 0.75, "shortest_distance_across_A": 2.64, "interface_dipole_eV": -0.41, "alignment": "staggered (type II), with the lower conduction edge in CaMg₂As₂ and the higher valence edge in BaAgP"}, "standard_errors": {"valence_offset_eV": 0.2, "conduction_offset_eV": 0.2, "interface_dipole_eV": 0.2}, "definitions": {"valence_offset_eV": "The film's valence edge less the substrate's.", "conduction_offset_eV": "The film's conduction edge less the substrate's.", "work_of_separation_J_per_m2": "The energy to part the interface into two relaxed slabs, with the film still strained.", "shortest_distance_across_A": "The shortest distance between an atom of the substrate and one of the film.", "interface_dipole_eV": "How far joining raises the film's levels against the substrate's, from where a common vacuum level puts them.", "standard_errors": "Rough allowances for tied endings, a field in a slab, charge in r²SCAN's bands or a semimetal's gap on the k-mesh. They aren't statistical, and leave out the method's own error."}, "search": ["the learned potential PET-MAD, with D3's dispersion, relaxed 32 placings, and has a work of separation of 0.92 J/m² for this one", "CaMg₂As₂ ends, before relaxing and in one cell of its face, in Mg, As at 0.8 Å, Ca at 2.6 Å", "BaAgP(0001) is made neutral by a partly filled outer plane, and ends, before relaxing and in 2 cells of its face, in Ba, Ag₂P₂ at 2.2 Å"], "other_endings": [], "bonding": "shortest distance across 2.64 Å (P–Mg, the film's atom first); contacts within 1.17 times their covalent radii and 0.7 Å of both atoms' shortest: P–Mg 3.1 per nm² at 2.64 Å, Ba–As 9.2 per nm² at 3.38–3.55 Å, Ba–Mg 6.1 per nm² at 3.45 Å", "structure": {"cell_A": [[4.335, 0.0, 0.0], [0.0, 7.509, 0.0], [0.0, 0.0, 56.0]], "symbols": "Mg As Ca As Mg Mg As Ca As Mg Mg As Ca As Mg Mg As Ca As Mg Mg As Ca As Mg Mg As Ca As Mg Ba Ag P Ag P Ba Ba Ag P Ag P Ba Ba Ag P Ag P Ba Ba Ag P Ag P Ba Ba Ag P Ag P Ba", "substrate_atoms": 30, "positions_from_the_learned_potential_A": [[2.16, 1.26, 6.6], [4.33, 2.51, 7.22], [0.0, 0.0, 9.06], [2.17, 1.25, 10.8], [4.34, 2.5, 11.62], [2.17, 1.25, 13.52], [4.34, 2.5, 14.34], [0.0, 0.0, 16.12], [2.17, 1.25, 17.9], [4.34, 2.5, 18.72], [2.17, 1.25, 20.62], [4.33, 2.51, 21.39], [4.33, 0.23, 23.13], [2.16, 1.2, 25.19], [4.33, 2.7, 26.36], [4.33, 5.01, 6.6], [2.17, 6.26, 7.22], [2.17, 3.76, 9.06], [0.0, 5.01, 10.8], [2.17, 6.26, 11.62], [0.0, 5.01, 13.52], [2.17, 6.26, 14.34], [2.17, 3.75, 16.12], [0.0, 5.01, 17.9], [2.17, 6.26, 18.72], [0.0, 5.01, 20.62], [2.17, 6.26, 21.56], [2.17, 3.48, 23.2], [4.33, 4.84, 24.84], [2.17, 6.16, 24.71], [2.16, 3.65, 49.4], [4.33, 4.86, 47.4], [4.33, 2.26, 47.66], [2.17, 0.89, 47.68], [2.16, 5.99, 47.2], [2.16, 3.46, 45.19], [4.33, 7.32, 45.2], [4.33, 2.26, 42.91], [4.33, 4.76, 42.91], [2.17, 6.01, 42.91], [2.17, 1.0, 42.91], [2.17, 3.51, 40.63], [4.33, 7.26, 40.63], [4.33, 4.76, 38.35], [4.33, 2.26, 38.35], [2.17, 1.0, 38.35], [2.17, 6.01, 38.35], [2.17, 3.51, 36.06], [4.33, 7.26, 36.06], [4.33, 2.26, 33.78], [4.33, 4.76, 33.78], [2.17, 6.01, 33.78], [2.17, 1.0, 33.78], [2.17, 3.49, 31.48], [4.33, 7.27, 31.5], [4.33, 4.66, 29.24], [0.0, 2.25, 29.0], [2.17, 1.06, 29.19], [2.16, 6.01, 29.5], [0.0, 7.02, 27.31]], "relaxed_positions_A": [[2.16, 1.26, 6.6], [4.33, 2.51, 7.22], [0.0, 0.0, 9.06], [2.17, 1.25, 10.8], [4.34, 2.5, 11.62], [2.17, 1.25, 13.52], [4.34, 2.5, 14.34], [0.0, 0.0, 16.12], [2.17, 1.25, 17.9], [4.34, 2.5, 18.72], [2.17, 1.25, 20.62], [4.34, 2.5, 21.39], [4.34, 0.19, 23.18], [2.17, 1.22, 25.18], [4.33, 2.71, 26.4], [4.33, 5.01, 6.6], [2.17, 6.26, 7.22], [2.17, 3.76, 9.06], [0.0, 5.01, 10.8], [2.17, 6.26, 11.62], [0.0, 5.01, 13.52], [2.17, 6.26, 14.34], [2.17, 3.75, 16.12], [0.0, 5.01, 17.9], [2.17, 6.26, 18.72], [0.0, 5.01, 20.62], [2.17, 6.26, 21.5], [2.17, 3.51, 23.22], [4.34, 4.86, 24.84], [2.17, 6.16, 24.89], [2.16, 3.68, 49.45], [4.33, 4.89, 47.45], [4.33, 2.29, 47.72], [2.17, 0.92, 47.74], [2.17, 6.02, 47.26], [2.16, 3.49, 45.25], [4.33, 7.35, 45.25], [4.33, 2.29, 42.97], [4.33, 4.79, 42.97], [2.17, 6.04, 42.97], [2.17, 1.03, 42.97], [2.17, 3.54, 40.69], [4.33, 7.29, 40.69], [4.33, 4.79, 38.4], [4.33, 2.29, 38.4], [2.17, 1.03, 38.4], [2.17, 6.04, 38.4], [2.17, 3.54, 36.12], [4.33, 7.29, 36.12], [4.33, 2.29, 33.84], [4.33, 4.79, 33.84], [2.17, 6.04, 33.84], [2.17, 1.03, 33.84], [2.17, 3.52, 31.55], [4.33, 7.3, 31.58], [4.33, 4.66, 29.31], [-0.0, 2.27, 29.0], [2.17, 1.1, 29.24], [2.17, 6.03, 29.55], [-0.0, 7.03, 27.43]], "largest_force_eV_per_A": 0.07}, "notes_on_the_results": {"warnings": ["Alone, the slab of BaAgP has states deep in its gap, as a face that isn't fully reconstructed does. Its bare levels, the dipole and the work may therefore be far from a real surface's, and so may the line-up where the crystals hardly bond.", "In r²SCAN's narrower gaps the two crystals' bands overlap, so charge that passes between them may make the offsets too small."]}, "run_times": ["structure search with the learned potential PET-MAD and D3 (60 atoms): 65 s on 16 vCPUs (Intel Xeon).", "r²SCAN+rVV10 potentials and edges of a bulk crystal in our DFT code, 2 runs (5 to 6 atoms): 8 s each on 16 vCPUs (AMD EPYC).", "HSE06 band edges of a bulk crystal in our DFT code, 2 runs (5 to 6 atoms): 8 s each on 16 vCPUs (AMD EPYC).", "r²SCAN+rVV10 relaxation of a slab in our DFT code, 2 runs (30 to 60 atoms): 177 to 716 s each on 16 vCPUs (Intel Xeon).", "r²SCAN+rVV10 single point of a slab in our DFT code, 2 runs (30 to 60 atoms): 170 to 698 s each on 16 vCPUs (Intel Xeon).", "r²SCAN+rVV10 relaxation of a slab in our DFT code (30 atoms): 37 s on 16 vCPUs (Intel Xeon).", "r²SCAN+rVV10 single point of a slab in our DFT code (30 atoms): 53 s on 16 vCPUs (Intel Xeon)."]}